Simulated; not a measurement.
{"series": "Paramagnetic defects on a site of B in bulk hexagonal BN, at the charge +1", "what_changes": "what is there (a small v is a vacancy)", "about": "These values are gathered from the members' own records, and the series may have further members that aren't given here. A pair of members is compared in the methods that have both. The methods disagree on it if two put it in opposite orders, each by more than any stated margin, and it's otherwise too close to tell if one is within that margin. Signs are counted likewise. A percentage is null where the mean size is within the margin. Agreement between methods doesn't show that they're right.", "quantities": [{"quantity": "the principal hyperfine coupling of ¹¹B, for the shell and along the axis where it's largest in HSE06, in MHz", "methods_and_checks": ["These are calculated by DFT in VASP, in HSE06, a dielectric-dependent PBE0, r²SCAN and PBEsol, all at HSE06's static structure, with no spin–orbit coupling. Even in the hybrids, a small isotropic part can be off by tens of per cent or more for that reason, as each record's tests on radicals show. Each cell has one k-point. For the same spin density a coupling goes as 1/S. Against measured couplings, HSE06's median error in size was 7% for nuclei other than transition-metal guests' own, which passed our check, and 39% for those, which missed it: d³ and d⁵ ions were too small, and the d⁷ and d⁸ ions of Co, Ni and Cu too large."], "members": [{"member": "Mg_B, S = 1", "HSE06": -8.75, "DD-PBE0": -8.79, "r²SCAN": -10.4, "PBEsol": -6.89}, {"member": "N_B, S = 1/2", "HSE06": -5.02, "DD-PBE0": -5.02, "r²SCAN": -5.23, "PBEsol": -4.35}], "agreement": {"margin": 1.0, "all methods": {"on_each_member's_sign": {"agree": 2, "disagree": 0}, "on_each_pair's_order": {"agree": 1, "disagree": 0}}, "DD-PBE0 against HSE06": {"on_each_member's_sign": {"agree": 2, "disagree": 0}, "on_each_pair's_order": {"agree": 1, "disagree": 0}, "mean_difference": -0.02, "mean_absolute_difference_as_percent_of_the_mean_size": 0.3, "mean_absolute_difference_in_changes_between_members_as_percent_of_their_mean_size": 1.1}, "r²SCAN against HSE06": {"on_each_member's_sign": {"agree": 2, "disagree": 0}, "on_each_pair's_order": {"agree": 1, "disagree": 0}, "mean_difference": -0.93, "mean_absolute_difference_as_percent_of_the_mean_size": 13.5, "mean_absolute_difference_in_changes_between_members_as_percent_of_their_mean_size": 38.6}, "PBEsol against HSE06": {"on_each_member's_sign": {"agree": 2, "disagree": 0}, "on_each_pair's_order": {"agree": 1, "disagree": 0}, "mean_difference": 1.27, "mean_absolute_difference_as_percent_of_the_mean_size": 18.4, "mean_absolute_difference_in_changes_between_members_as_percent_of_their_mean_size": 31.9}}}, {"quantity": "the principal hyperfine coupling of ¹⁴N, for the shell and along the axis where it's largest in HSE06, in MHz", "methods_and_checks": ["These are calculated by DFT in VASP, in HSE06, a dielectric-dependent PBE0, r²SCAN and PBEsol, all at HSE06's static structure, with no spin–orbit coupling. Even in the hybrids, a small isotropic part can be off by tens of per cent or more for that reason, as each record's tests on radicals show. Each cell has one k-point. For the same spin density a coupling goes as 1/S. Against measured couplings, HSE06's median error in size was 7% for nuclei other than transition-metal guests' own, which passed our check, and 39% for those, which missed it: d³ and d⁵ ions were too small, and the d⁷ and d⁸ ions of Co, Ni and Cu too large."], "members": [{"member": "Mg_B, S = 1", "HSE06": 52.2, "DD-PBE0": 52.6, "r²SCAN": 56.7, "PBEsol": 41.7}, {"member": "N_B, S = 1/2", "HSE06": 104.0, "DD-PBE0": 105.0, "r²SCAN": 110.0, "PBEsol": 73.3}], "agreement": {"margin": 1.0, "all methods": {"on_each_member's_sign": {"agree": 2, "disagree": 0}, "on_each_pair's_order": {"agree": 1, "disagree": 0}}, "DD-PBE0 against HSE06": {"on_each_member's_sign": {"agree": 2, "disagree": 0}, "on_each_pair's_order": {"agree": 1, "disagree": 0}, "mean_difference": 0.7, "mean_absolute_difference_as_percent_of_the_mean_size": 0.9, "mean_absolute_difference_in_changes_between_members_as_percent_of_their_mean_size": 1.2}, "r²SCAN against HSE06": {"on_each_member's_sign": {"agree": 2, "disagree": 0}, "on_each_pair's_order": {"agree": 1, "disagree": 0}, "mean_difference": 5.25, "mean_absolute_difference_as_percent_of_the_mean_size": 6.7, "mean_absolute_difference_in_changes_between_members_as_percent_of_their_mean_size": 2.9}, "PBEsol against HSE06": {"on_each_member's_sign": {"agree": 2, "disagree": 0}, "on_each_pair's_order": {"agree": 1, "disagree": 0}, "mean_difference": -20.6, "mean_absolute_difference_as_percent_of_the_mean_size": 26.4, "mean_absolute_difference_in_changes_between_members_as_percent_of_their_mean_size": 39.0}}}]}